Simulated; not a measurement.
{"formula": "La2InSn5", "space_group": "Pbam", "property": "orbital make-up of the electronic states", "method": {"name": "r²SCAN, with Löwdin's projections of the states", "program": "our DFT code", "known_error": "In our tests on 61 crystals, our DFT code and VASP agreed within 0.05 eV on a centre and 1 point on a share nine times in ten, but another choice of orbitals often changes a share by 10 to 60% of itself, and typically moves a centre by 0.1 eV, or by 0.3 for an early metal's d and 0.7 for a metal's p."}, "notes": ["Our DFT code projects the states on free atoms' orbitals, made orthogonal by Löwdin's method, and our own script averages over energy, so counts and shares are approximate.", "A shell's centre is the mean energy of the middle 80% of its filled states, over all its element's atoms, and its marks are the means around their 10% and 90% points. Its count includes its share of the bonds, so a formally empty shell has one too.", "Energies are from the Fermi level, and states are counted down to −12 eV, or −17 for La 5d, In 5s, In 5p, Sn 5s and Sn 5p. A shell may have gaps between its marks, so its centre is a mean and needn't be a level. Weight in a distant band can pull a mark far out, and the centre too.", "Densities of states are of both spins, and are converged to about 5%, except beside narrow peaks and in dips. Those at the Fermi level are averaged over about 0.1 eV, so beside a steep edge they take in its tail.", "The rest of the states lies in shells that aren't named, such as most elements' outer s, or in no orbital, as between the atoms. Most metals' empty p shells aren't projected on, so their neighbours' counts and shares take in part of that weight.", "The d shell of La is wide enough to take in part of the neighbours' states, so its weight in the filled states and at the Fermi level can be too high.", "The f shell of La is empty in the free atom, so its count is mixed in from other states, and its weight in the filled states and at the Fermi level depends much on the projection.", "These states are calculated without spin–orbit coupling, which would split In 5p and Sn 5p."], "structure": {"cell": {"a": 6.762, "b": 13.558, "c": 4.808}, "sites": [["La", "4g", 0.2412, 0.3721, 0], ["In", "2b", 0, 0, 0.5], ["Sn", "2d", 0, 0.5, 0.5], ["Sn", "4g", 0.2427, 0.122, 0], ["Sn", "4h", 0.0087, 0.7505, 0.5]], "relaxed_in": "r²SCAN", "starting_structure": "a guess, made by putting other elements into another crystal's structure, and relaxing or resizing it with learned potentials"}, "values": {"filled_shells": {"La 5d": {"electrons_per_atom": 2.4, "centre_eV": -2.85, "lower_mark_eV": -7.3, "upper_mark_eV": -0.7}, "La 4f": {"electrons_per_atom": 0.2, "centre_eV": -1.25, "lower_mark_eV": -4.3, "upper_mark_eV": -0.1}, "In 5s": {"electrons_per_atom": 1.3, "centre_eV": -5.18, "lower_mark_eV": -8.1, "upper_mark_eV": -1.6}, "In 5p": {"electrons_per_atom": 1.7, "centre_eV": -3.2, "lower_mark_eV": -8.3, "upper_mark_eV": -0.7}, "Sn 5s": {"electrons_per_atom": 1.5, "centre_eV": -7.09, "lower_mark_eV": -9.3, "upper_mark_eV": -2.8}, "Sn 5p": {"electrons_per_atom": 2.4, "centre_eV": -2.72, "lower_mark_eV": -6.9, "upper_mark_eV": -0.7}}, "states_at_the_fermi_level_per_eV_per_atom": 0.47, "mean_states_per_eV_per_atom_in_ranges_from_the_fermi_level": {"−1.5 to 0 eV": 0.46, "−0.3 to 0 eV": 0.37, "0 to 0.3 eV": 0.64, "0 to 1.5 eV": 0.63}, "shares_at_the_fermi_level_percent": {"Sn 5p": 48, "La 5d": 20, "La 4f": 10, "Sn 5s": 8, "In 5p": 8, "In 5s": 2, "the rest": 4}, "states_at_the_fermi_level_per_eV_per_atom_of_its_element": {"La 5d": 0.38, "La 4f": 0.19, "In 5s": 0.068, "In 5p": 0.29, "Sn 5s": 0.06, "Sn 5p": 0.36}}, "ground_state": {"method": "r²SCAN", "program": "our DFT code", "energy_above_hull_meV_per_atom": 0, "magnetic_order": "none"}, "notes_on_the_results": {"notes": ["Within 1.5 eV of the Fermi level the density of states, per eV and atom and averaged over about 0.1 eV, is highest (0.71) at the upper end of that range. Within 1.5 eV of the Fermi level it is lowest (0.32) at −0.30 eV."]}, "run_times": {"this_property": ["Our DFT code, r²SCAN single point with density of states (16 atoms, 144 k-points, 700-point k-mesh for the density of states): 68 s on 16 vCPUs (AMD EPYC)."]}}